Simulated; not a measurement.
{"series": "Thermal ALD from NiCl2 and SiH3CH3", "what_changes": "the film or its face", "about": "These values are gathered from the members' own records, and the series may have further members that aren't given here. A pair of members is compared in the methods that have both. The methods disagree on it if two put it in opposite orders, each by more than any stated margin, and it's otherwise too close to tell if one is within that margin. Signs are counted likewise. A percentage is null where the mean size is within the margin. Agreement between methods doesn't show that they're right.", "quantities": [{"quantity": "the lowest temperature at which the film grows, limited or not, in K", "methods_and_checks": ["Our own mean-field simulations of thermal ALD on one face of the film, every 25 °C from 50 to 650 °C, with rate constants from plane-wave DFT: rev-vdW-DF2's structures and vibrations, and each functional's single points. Doses are 10 Pa of the precursor for 2 s and 100 Pa of each co-reactant for 10 s. optB88-vdW is close kin to rev-vdW-DF2, and RPBE has no dispersion, which can give a molecule a false barrier to landing. The model has only the film's own surface and buries free carbon only where a quantity says so, so it can miss the decomposition that ends a real window. It assumes that by-products never return, so that an uphill cycle can run, that a dose of Si or B limits itself, and that just one layer of a compound film can react in a cycle, and mixes freely. It also assumes that H and a co-reactant's own species don't crowd the precursor's, though in DFT's layers they do. Many windows rest on that, so a note gives rev-vdW-DF2's value with shared crowding where it differs. Each cycle has its own list of steps, whose choice can change a carbon-bearing precursor's growth hundreds of times, and decide whether there is any. A full layer can jam, since a step's products need their whole size in it, which can give a false lack of growth. Growth can be very sensitive to those sizes: making one residue 7% smaller cut one cycle's a hundredfold, and giving fragments that differ only in H their own sizes, in place of one, moved some onsets by over 200 K, in several functionals alike. Growth counts as the film's where it's near its composition, the precursor doesn't go on depositing with its residues, and no one foreign solid stays favoured, with over one atom a nm² of its foreign elements on the face, through all the doses (in unlimited growth, the precursor's) of the last cycle, or of most of the last ones where they swing. One usually is after some dose, so a real film may be impure. Growth doesn't count as self-limited where a longer dose of the precursor, or of a co-reactant with Al or Zn, was found to raise the deposit steeply, to several layers. All four functionals put every checked deposition from a halide, a carbonyl or RuO4 too far uphill, by about half of its enthalpy's mean size, so a lack of growth, or etching, may be false even where they agree. This model missed our pass mark against published processes (70% of each outcome right, and temperatures within 50 K, better than guessing their median and 75% in order). So did an earlier version, whose cases guided its changes. It ran at its own doses, on flat faces, and is fitted to no case, but wasn't built blind to any. Growth counted, self-limited or not, at any temperature that the paper tried, unless one foreign solid stayed favoured. The figures are rev-vdW-DF2's. Its new cases are too few for a pass. Of 6 processes that grew the metal, it grew it in 3, but all of those are just old cases with one more dose. In 6 that grew an oxide or a nitride, it grew no metal, but nothing else either. For 7 precursors, its temperatures of decomposition were a mean 219 K from the published ones (42% of the absolute temperature; +162 K with its sign), or 120 K (23%; +40 K) if their carbon can become graphite, against 85 K for guessing their median. Many of the published ones are only upper bounds, and one is disputed. On the old cases, which are no test of the changes, it grew the metal in 19 of the 24 that did (RPBE in 4, and rev-vdW-DF2 in 2 if every adsorbate crowds every other), and wrongly in 3 of the 11 that didn't. It was off by 78 K (16%; +58 K) in 18 lowest reported temperatures of growth, against 47 K for guessing, and by 267 K (50%; +255 K) in 8 of decomposition, or 126 K (24%; +37 K) with graphite, against 86 K. Temperatures outside 50 to 650 °C count as those ends, and without graphite 9 of the 15 precursors didn't decompose below 650 °C. Most of the processes that grew the metal burn the ligands of Ru, Rh or Ir, and none confirms the model's growth from a chloride, or of a silicide or an aluminide. The model also missed our pass mark on published processes for Co, Cu, Ni, Pt, W and four nitrides, with no silicide or aluminide among them. They were listed beforehand, but the model was then changed after runs on closely related cycles, and a few weren't calculated. In rev-vdW-DF2 it grew the metal in 13 of 15 that did (7 if every adsorbate crowds every other, and 4 in RPBE), though two of those were only a Cu precursor's own decomposition. The count stayed at 13 until more of nitrogen's steps were added, which made it 14, but that came after these results had been seen, so the gain is no test. It grew the metal in just 2 of 12 more that had been set aside as poorer tests. It grew a conducting nitride in 2 of 10 that did, and only from 450 °C. Of 28 that gave an oxide, another nitride or nothing, it wrongly grew the conductor in 11 (4 with that crowding), and nothing in 14. With O₂ or O₃ as the only co-reactant, all 12 processes of Co, Cu, Ni and W really gave oxides, but it gave the metal in 7. It was off by a mean 122 K (23% of the absolute temperature; +89 K with its sign) in 11 lowest reported temperatures of growth, most of all on the nitrides, against 79 K for guessing their median. In 11 temperatures of decomposition, many only bounds and none on Cu or Ni, it was off by 264 K (51%; +264 K), or 135 K (26%; +84 K) with graphite, against 66 K. Those figures count as 650 °C the 2 that didn't grow below that, and the 7 that didn't decompose (1 with graphite)."], "members": [{"member": "NiSi(010)", "note": "None up to 923 K in rev-vdW-DF2, r²SCAN+rVV10 and optB88-vdW. With shared crowding, 623 K. The cycles already deposit from 473 K in rev-vdW-DF2 (solid C), 473 K in r²SCAN+rVV10 (solid C), 473 K in optB88-vdW (solid C) and 523 K in RPBE (solid C), and only the favouring of that solid keeps this from counting. How much of it would form wasn't calculated. At 300 °C in RPBE the deposit's ratio of Si to Ni is over an eighth off 1, so some or all of it is another silicide or the metal, though it counts as NiSi. For this halide the functionals may err downhill. rev-vdW-DF2's enthalpy of NiCl2(g) → Ni(s) + Cl2(g) at 25 °C is 0.29 eV, 63% under CCSD(T)'s 0.78 (which uses the metal's measured sublimation), and optB88-vdW's is near it. So their growth, above all by the precursor alone, may be false or begin too cold. Any metal from the precursor by itself grows at this compound face's rates, though it would soon cover the face, so such growth may be false. In rev-vdW-DF2 NiCl2's dose is over 10,000 times its vapour pressure at 50 to 275 °C, so it would probably just condense there. The model doesn't let it, so any growth there may be false. In rev-vdW-DF2 at 175 to 400 °C a dose converts or removes nearly all of the main solid in the one layer within reach, so with a deeper reach it might go on. Near or below the simulated amounts of Ni*, DFT's layers rebuild the face or react, so their saturation is unsure, and a real face may go on reacting."}, {"member": "NiSi(111)", "note": "None up to 923 K in rev-vdW-DF2, r²SCAN+rVV10, optB88-vdW and RPBE. The cycles already deposit from 623 K in rev-vdW-DF2 (solid C) and 648 K in r²SCAN+rVV10 (solid C), and only the favouring of that solid keeps this from counting. How much of it would form wasn't calculated. For this halide the functionals may err downhill. rev-vdW-DF2's enthalpy of NiCl2(g) → Ni(s) + Cl2(g) at 25 °C is 0.29 eV, 63% under CCSD(T)'s 0.78 (which uses the metal's measured sublimation), and optB88-vdW's is near it. So their growth, above all by the precursor alone, may be false or begin too cold. Any metal from the precursor by itself grows at this compound face's rates, though it would soon cover the face, so such growth may be false. In rev-vdW-DF2 NiCl2's dose is over 10,000 times its vapour pressure at 50 to 275 °C, so it would probably just condense there. The model doesn't let it, so any growth there may be false. In rev-vdW-DF2 at 350 to 400 °C a dose converts or removes nearly all of the main solid in the one layer within reach, so with a deeper reach it might go on."}, {"member": "NiSi₂(111)", "note": "None up to 923 K in optB88-vdW and RPBE. With shared crowding, none. For this halide the functionals may err downhill. rev-vdW-DF2's enthalpy of NiCl2(g) → Ni(s) + Cl2(g) at 25 °C is 0.29 eV, 63% under CCSD(T)'s 0.78 (which uses the metal's measured sublimation), and optB88-vdW's is near it. So their growth, above all by the precursor alone, may be false or begin too cold. Any metal from the precursor by itself grows at this compound face's rates, though it would soon cover the face, so such growth may be false. In rev-vdW-DF2 NiCl2's dose is over 10,000 times its vapour pressure at 50 to 275 °C, so it would probably just condense there. The model doesn't let it, so any growth there may be false. At 125 °C in rev-vdW-DF2, where no growth is given, Ni starts to deposit within 200 more cycles, though perhaps not as the pure film. A functional was run so long at one temperature at most, so growth may start late at others too. In rev-vdW-DF2 at 275 to 400 °C a dose converts or removes nearly all of the main solid in the one layer within reach, so with a deeper reach it might go on. Near or below the simulated amounts of Ni* and Cl*, DFT's layers rebuild the face or react, so their saturation is unsure, and a real face may go on reacting.", "rev-vdW-DF2": 898.0, "r²SCAN+rVV10": 648.0}, {"member": "δ-Ni₂Si(100)", "note": "None up to 923 K in rev-vdW-DF2, r²SCAN+rVV10, optB88-vdW and RPBE. The cycles already deposit from 348 K in r²SCAN+rVV10 (solid C) and 348 K in RPBE (solid C), and only the favouring of that solid keeps this from counting. How much of it would form wasn't calculated. For this halide the functionals may err downhill. rev-vdW-DF2's enthalpy of NiCl2(g) → Ni(s) + Cl2(g) at 25 °C is 0.29 eV, 63% under CCSD(T)'s 0.78 (which uses the metal's measured sublimation), and optB88-vdW's is near it. So their growth, above all by the precursor alone, may be false or begin too cold. Any metal from the precursor by itself grows at this compound face's rates, though it would soon cover the face, so such growth may be false. In rev-vdW-DF2 NiCl2's dose is over 10,000 times its vapour pressure at 50 to 275 °C, so it would probably just condense there. The model doesn't let it, so any growth there may be false. Growth counts as self-limited at 225 to 250 °C in r²SCAN+rVV10; 425 to 650 °C in RPBE, though it's unlimited at a lower temperature. Only thresholds tell the two apart, so it may still rise in step with the dose. At 75 °C in r²SCAN+rVV10 the cycles don't settle, but swing, and their mean is given. Such swings need the model's uniform layer, and may not be real. In rev-vdW-DF2 at 50 to 400 °C a dose converts or removes nearly all of the main solid in the one layer within reach, so with a deeper reach it might go on. Near or below the simulated amounts of Si*, DFT's layers rebuild the face or react, so their saturation is unsure, and a real face may go on reacting."}]}, {"quantity": "the lowest temperature at which the precursor by itself goes on depositing its metal, or a carbide, nitride, oxide or phosphide of it, in K", "methods_and_checks": ["Our own mean-field simulations of thermal ALD on one face of the film, every 25 °C from 50 to 650 °C, with rate constants from plane-wave DFT: rev-vdW-DF2's structures and vibrations, and each functional's single points. Doses are 10 Pa of the precursor for 2 s and 100 Pa of each co-reactant for 10 s. optB88-vdW is close kin to rev-vdW-DF2, and RPBE has no dispersion, which can give a molecule a false barrier to landing. The model has only the film's own surface and buries free carbon only where a quantity says so, so it can miss the decomposition that ends a real window. It assumes that by-products never return, so that an uphill cycle can run, that a dose of Si or B limits itself, and that just one layer of a compound film can react in a cycle, and mixes freely. It also assumes that H and a co-reactant's own species don't crowd the precursor's, though in DFT's layers they do. Many windows rest on that, so a note gives rev-vdW-DF2's value with shared crowding where it differs. Each cycle has its own list of steps, whose choice can change a carbon-bearing precursor's growth hundreds of times, and decide whether there is any. A full layer can jam, since a step's products need their whole size in it, which can give a false lack of growth. Growth can be very sensitive to those sizes: making one residue 7% smaller cut one cycle's a hundredfold, and giving fragments that differ only in H their own sizes, in place of one, moved some onsets by over 200 K, in several functionals alike. Growth counts as the film's where it's near its composition, the precursor doesn't go on depositing with its residues, and no one foreign solid stays favoured, with over one atom a nm² of its foreign elements on the face, through all the doses (in unlimited growth, the precursor's) of the last cycle, or of most of the last ones where they swing. One usually is after some dose, so a real film may be impure. Growth doesn't count as self-limited where a longer dose of the precursor, or of a co-reactant with Al or Zn, was found to raise the deposit steeply, to several layers. All four functionals put every checked deposition from a halide, a carbonyl or RuO4 too far uphill, by about half of its enthalpy's mean size, so a lack of growth, or etching, may be false even where they agree. This model missed our pass mark against published processes (70% of each outcome right, and temperatures within 50 K, better than guessing their median and 75% in order). So did an earlier version, whose cases guided its changes. It ran at its own doses, on flat faces, and is fitted to no case, but wasn't built blind to any. Growth counted, self-limited or not, at any temperature that the paper tried, unless one foreign solid stayed favoured. The figures are rev-vdW-DF2's. Its new cases are too few for a pass. Of 6 processes that grew the metal, it grew it in 3, but all of those are just old cases with one more dose. In 6 that grew an oxide or a nitride, it grew no metal, but nothing else either. For 7 precursors, its temperatures of decomposition were a mean 219 K from the published ones (42% of the absolute temperature; +162 K with its sign), or 120 K (23%; +40 K) if their carbon can become graphite, against 85 K for guessing their median. Many of the published ones are only upper bounds, and one is disputed. On the old cases, which are no test of the changes, it grew the metal in 19 of the 24 that did (RPBE in 4, and rev-vdW-DF2 in 2 if every adsorbate crowds every other), and wrongly in 3 of the 11 that didn't. It was off by 78 K (16%; +58 K) in 18 lowest reported temperatures of growth, against 47 K for guessing, and by 267 K (50%; +255 K) in 8 of decomposition, or 126 K (24%; +37 K) with graphite, against 86 K. Temperatures outside 50 to 650 °C count as those ends, and without graphite 9 of the 15 precursors didn't decompose below 650 °C. Most of the processes that grew the metal burn the ligands of Ru, Rh or Ir, and none confirms the model's growth from a chloride, or of a silicide or an aluminide. The model also missed our pass mark on published processes for Co, Cu, Ni, Pt, W and four nitrides, with no silicide or aluminide among them. They were listed beforehand, but the model was then changed after runs on closely related cycles, and a few weren't calculated. In rev-vdW-DF2 it grew the metal in 13 of 15 that did (7 if every adsorbate crowds every other, and 4 in RPBE), though two of those were only a Cu precursor's own decomposition. The count stayed at 13 until more of nitrogen's steps were added, which made it 14, but that came after these results had been seen, so the gain is no test. It grew the metal in just 2 of 12 more that had been set aside as poorer tests. It grew a conducting nitride in 2 of 10 that did, and only from 450 °C. Of 28 that gave an oxide, another nitride or nothing, it wrongly grew the conductor in 11 (4 with that crowding), and nothing in 14. With O₂ or O₃ as the only co-reactant, all 12 processes of Co, Cu, Ni and W really gave oxides, but it gave the metal in 7. It was off by a mean 122 K (23% of the absolute temperature; +89 K with its sign) in 11 lowest reported temperatures of growth, most of all on the nitrides, against 79 K for guessing their median. In 11 temperatures of decomposition, many only bounds and none on Cu or Ni, it was off by 264 K (51%; +264 K), or 135 K (26%; +84 K) with graphite, against 66 K. Those figures count as 650 °C the 2 that didn't grow below that, and the 7 that didn't decompose (1 with graphite)."], "members": [{"member": "NiSi(010)", "note": "For this halide the functionals may err downhill. rev-vdW-DF2's enthalpy of NiCl2(g) → Ni(s) + Cl2(g) at 25 °C is 0.29 eV, 63% under CCSD(T)'s 0.78 (which uses the metal's measured sublimation), and optB88-vdW's is near it. So their growth, above all by the precursor alone, may be false or begin too cold. Any metal from the precursor by itself grows at this compound face's rates, though it would soon cover the face, so such growth may be false. In rev-vdW-DF2 NiCl2's dose is over 10,000 times its vapour pressure at 50 to 275 °C, so it would probably just condense there. The model doesn't let it, so any growth there may be false. Near or below the simulated amounts of Ni*, DFT's layers rebuild the face or react, so their saturation is unsure, and a real face may go on reacting.", "rev-vdW-DF2": 448.0, "r²SCAN+rVV10": 923.0, "optB88-vdW": 498.0, "RPBE": 898.0}, {"member": "NiSi(111)", "note": "For this halide the functionals may err downhill. rev-vdW-DF2's enthalpy of NiCl2(g) → Ni(s) + Cl2(g) at 25 °C is 0.29 eV, 63% under CCSD(T)'s 0.78 (which uses the metal's measured sublimation), and optB88-vdW's is near it. So their growth, above all by the precursor alone, may be false or begin too cold. Any metal from the precursor by itself grows at this compound face's rates, though it would soon cover the face, so such growth may be false. In rev-vdW-DF2 NiCl2's dose is over 10,000 times its vapour pressure at 50 to 275 °C, so it would probably just condense there. The model doesn't let it, so any growth there may be false.", "rev-vdW-DF2": 473.0, "r²SCAN+rVV10": 923.0, "optB88-vdW": 498.0, "RPBE": 923.0}, {"member": "NiSi₂(111)", "note": "For this halide the functionals may err downhill. rev-vdW-DF2's enthalpy of NiCl2(g) → Ni(s) + Cl2(g) at 25 °C is 0.29 eV, 63% under CCSD(T)'s 0.78 (which uses the metal's measured sublimation), and optB88-vdW's is near it. So their growth, above all by the precursor alone, may be false or begin too cold. Any metal from the precursor by itself grows at this compound face's rates, though it would soon cover the face, so such growth may be false. In rev-vdW-DF2 NiCl2's dose is over 10,000 times its vapour pressure at 50 to 275 °C, so it would probably just condense there. The model doesn't let it, so any growth there may be false. Near or below the simulated amounts of Ni* and Cl*, DFT's layers rebuild the face or react, so their saturation is unsure, and a real face may go on reacting.", "r²SCAN+rVV10": 923.0, "RPBE": 898.0}, {"member": "δ-Ni₂Si(100)", "note": "For this halide the functionals may err downhill. rev-vdW-DF2's enthalpy of NiCl2(g) → Ni(s) + Cl2(g) at 25 °C is 0.29 eV, 63% under CCSD(T)'s 0.78 (which uses the metal's measured sublimation), and optB88-vdW's is near it. So their growth, above all by the precursor alone, may be false or begin too cold. Any metal from the precursor by itself grows at this compound face's rates, though it would soon cover the face, so such growth may be false. In rev-vdW-DF2 NiCl2's dose is over 10,000 times its vapour pressure at 50 to 275 °C, so it would probably just condense there. The model doesn't let it, so any growth there may be false.", "rev-vdW-DF2": 448.0, "r²SCAN+rVV10": 923.0, "optB88-vdW": 498.0, "RPBE": 898.0}]}, {"quantity": "the width of the film's window of self-limited growth up to 400 °C, in K (25 for each temperature in it)", "methods_and_checks": ["Our own mean-field simulations of thermal ALD on one face of the film, every 25 °C from 50 to 650 °C, with rate constants from plane-wave DFT: rev-vdW-DF2's structures and vibrations, and each functional's single points. Doses are 10 Pa of the precursor for 2 s and 100 Pa of each co-reactant for 10 s. optB88-vdW is close kin to rev-vdW-DF2, and RPBE has no dispersion, which can give a molecule a false barrier to landing. The model has only the film's own surface and buries free carbon only where a quantity says so, so it can miss the decomposition that ends a real window. It assumes that by-products never return, so that an uphill cycle can run, that a dose of Si or B limits itself, and that just one layer of a compound film can react in a cycle, and mixes freely. It also assumes that H and a co-reactant's own species don't crowd the precursor's, though in DFT's layers they do. Many windows rest on that, so a note gives rev-vdW-DF2's value with shared crowding where it differs. Each cycle has its own list of steps, whose choice can change a carbon-bearing precursor's growth hundreds of times, and decide whether there is any. A full layer can jam, since a step's products need their whole size in it, which can give a false lack of growth. Growth can be very sensitive to those sizes: making one residue 7% smaller cut one cycle's a hundredfold, and giving fragments that differ only in H their own sizes, in place of one, moved some onsets by over 200 K, in several functionals alike. Growth counts as the film's where it's near its composition, the precursor doesn't go on depositing with its residues, and no one foreign solid stays favoured, with over one atom a nm² of its foreign elements on the face, through all the doses (in unlimited growth, the precursor's) of the last cycle, or of most of the last ones where they swing. One usually is after some dose, so a real film may be impure. Growth doesn't count as self-limited where a longer dose of the precursor, or of a co-reactant with Al or Zn, was found to raise the deposit steeply, to several layers. All four functionals put every checked deposition from a halide, a carbonyl or RuO4 too far uphill, by about half of its enthalpy's mean size, so a lack of growth, or etching, may be false even where they agree. This model missed our pass mark against published processes (70% of each outcome right, and temperatures within 50 K, better than guessing their median and 75% in order). So did an earlier version, whose cases guided its changes. It ran at its own doses, on flat faces, and is fitted to no case, but wasn't built blind to any. Growth counted, self-limited or not, at any temperature that the paper tried, unless one foreign solid stayed favoured. The figures are rev-vdW-DF2's. Its new cases are too few for a pass. Of 6 processes that grew the metal, it grew it in 3, but all of those are just old cases with one more dose. In 6 that grew an oxide or a nitride, it grew no metal, but nothing else either. For 7 precursors, its temperatures of decomposition were a mean 219 K from the published ones (42% of the absolute temperature; +162 K with its sign), or 120 K (23%; +40 K) if their carbon can become graphite, against 85 K for guessing their median. Many of the published ones are only upper bounds, and one is disputed. On the old cases, which are no test of the changes, it grew the metal in 19 of the 24 that did (RPBE in 4, and rev-vdW-DF2 in 2 if every adsorbate crowds every other), and wrongly in 3 of the 11 that didn't. It was off by 78 K (16%; +58 K) in 18 lowest reported temperatures of growth, against 47 K for guessing, and by 267 K (50%; +255 K) in 8 of decomposition, or 126 K (24%; +37 K) with graphite, against 86 K. Temperatures outside 50 to 650 °C count as those ends, and without graphite 9 of the 15 precursors didn't decompose below 650 °C. Most of the processes that grew the metal burn the ligands of Ru, Rh or Ir, and none confirms the model's growth from a chloride, or of a silicide or an aluminide. The model also missed our pass mark on published processes for Co, Cu, Ni, Pt, W and four nitrides, with no silicide or aluminide among them. They were listed beforehand, but the model was then changed after runs on closely related cycles, and a few weren't calculated. In rev-vdW-DF2 it grew the metal in 13 of 15 that did (7 if every adsorbate crowds every other, and 4 in RPBE), though two of those were only a Cu precursor's own decomposition. The count stayed at 13 until more of nitrogen's steps were added, which made it 14, but that came after these results had been seen, so the gain is no test. It grew the metal in just 2 of 12 more that had been set aside as poorer tests. It grew a conducting nitride in 2 of 10 that did, and only from 450 °C. Of 28 that gave an oxide, another nitride or nothing, it wrongly grew the conductor in 11 (4 with that crowding), and nothing in 14. With O₂ or O₃ as the only co-reactant, all 12 processes of Co, Cu, Ni and W really gave oxides, but it gave the metal in 7. It was off by a mean 122 K (23% of the absolute temperature; +89 K with its sign) in 11 lowest reported temperatures of growth, most of all on the nitrides, against 79 K for guessing their median. In 11 temperatures of decomposition, many only bounds and none on Cu or Ni, it was off by 264 K (51%; +264 K), or 135 K (26%; +84 K) with graphite, against 66 K. Those figures count as 650 °C the 2 that didn't grow below that, and the 7 that didn't decompose (1 with graphite)."], "members": [{"member": "NiSi(010)", "note": "At 300 °C in RPBE the deposit's ratio of Si to Ni is over an eighth off 1, so some or all of it is another silicide or the metal, though it counts as NiSi. For this halide the functionals may err downhill. rev-vdW-DF2's enthalpy of NiCl2(g) → Ni(s) + Cl2(g) at 25 °C is 0.29 eV, 63% under CCSD(T)'s 0.78 (which uses the metal's measured sublimation), and optB88-vdW's is near it. So their growth, above all by the precursor alone, may be false or begin too cold. Any metal from the precursor by itself grows at this compound face's rates, though it would soon cover the face, so such growth may be false. In rev-vdW-DF2 NiCl2's dose is over 10,000 times its vapour pressure at 50 to 275 °C, so it would probably just condense there. The model doesn't let it, so any growth there may be false. In rev-vdW-DF2 at 175 to 400 °C a dose converts or removes nearly all of the main solid in the one layer within reach, so with a deeper reach it might go on. Near or below the simulated amounts of Ni*, DFT's layers rebuild the face or react, so their saturation is unsure, and a real face may go on reacting.", "rev-vdW-DF2": 0.0, "r²SCAN+rVV10": 0.0, "optB88-vdW": 0.0, "RPBE": 50.0}, {"member": "NiSi(111)", "note": "For this halide the functionals may err downhill. rev-vdW-DF2's enthalpy of NiCl2(g) → Ni(s) + Cl2(g) at 25 °C is 0.29 eV, 63% under CCSD(T)'s 0.78 (which uses the metal's measured sublimation), and optB88-vdW's is near it. So their growth, above all by the precursor alone, may be false or begin too cold. Any metal from the precursor by itself grows at this compound face's rates, though it would soon cover the face, so such growth may be false. In rev-vdW-DF2 NiCl2's dose is over 10,000 times its vapour pressure at 50 to 275 °C, so it would probably just condense there. The model doesn't let it, so any growth there may be false. In rev-vdW-DF2 at 350 to 400 °C a dose converts or removes nearly all of the main solid in the one layer within reach, so with a deeper reach it might go on.", "rev-vdW-DF2": 0.0, "r²SCAN+rVV10": 0.0, "optB88-vdW": 0.0, "RPBE": 0.0}, {"member": "NiSi₂(111)", "note": "For this halide the functionals may err downhill. rev-vdW-DF2's enthalpy of NiCl2(g) → Ni(s) + Cl2(g) at 25 °C is 0.29 eV, 63% under CCSD(T)'s 0.78 (which uses the metal's measured sublimation), and optB88-vdW's is near it. So their growth, above all by the precursor alone, may be false or begin too cold. Any metal from the precursor by itself grows at this compound face's rates, though it would soon cover the face, so such growth may be false. In rev-vdW-DF2 NiCl2's dose is over 10,000 times its vapour pressure at 50 to 275 °C, so it would probably just condense there. The model doesn't let it, so any growth there may be false. At 125 °C in rev-vdW-DF2, where no growth is given, Ni starts to deposit within 200 more cycles, though perhaps not as the pure film. A functional was run so long at one temperature at most, so growth may start late at others too. In rev-vdW-DF2 at 275 to 400 °C a dose converts or removes nearly all of the main solid in the one layer within reach, so with a deeper reach it might go on. Near or below the simulated amounts of Ni* and Cl*, DFT's layers rebuild the face or react, so their saturation is unsure, and a real face may go on reacting.", "rev-vdW-DF2": 0.0, "r²SCAN+rVV10": 50.0, "optB88-vdW": 0.0, "RPBE": 0.0}, {"member": "δ-Ni₂Si(100)", "note": "For this halide the functionals may err downhill. rev-vdW-DF2's enthalpy of NiCl2(g) → Ni(s) + Cl2(g) at 25 °C is 0.29 eV, 63% under CCSD(T)'s 0.78 (which uses the metal's measured sublimation), and optB88-vdW's is near it. So their growth, above all by the precursor alone, may be false or begin too cold. Any metal from the precursor by itself grows at this compound face's rates, though it would soon cover the face, so such growth may be false. In rev-vdW-DF2 NiCl2's dose is over 10,000 times its vapour pressure at 50 to 275 °C, so it would probably just condense there. The model doesn't let it, so any growth there may be false. Growth counts as self-limited at 225 to 250 °C in r²SCAN+rVV10; 425 to 650 °C in RPBE, though it's unlimited at a lower temperature. Only thresholds tell the two apart, so it may still rise in step with the dose. At 75 °C in r²SCAN+rVV10 the cycles don't settle, but swing, and their mean is given. Such swings need the model's uniform layer, and may not be real. In rev-vdW-DF2 at 50 to 400 °C a dose converts or removes nearly all of the main solid in the one layer within reach, so with a deeper reach it might go on. Near or below the simulated amounts of Si*, DFT's layers rebuild the face or react, so their saturation is unsure, and a real face may go on reacting.", "rev-vdW-DF2": 0.0, "r²SCAN+rVV10": 0.0, "optB88-vdW": 0.0, "RPBE": 0.0}], "agreement": {"margin": 25.0, "all methods but RPBE": {"on_each_member's_sign": {"agree": 0, "disagree": 0, "too_close_to_tell": 4}, "on_each_pair's_order": {"agree": 0, "disagree": 0, "too_close_to_tell": 6}}, "all methods": {"on_each_member's_sign": {"agree": 0, "disagree": 0, "too_close_to_tell": 4}, "on_each_pair's_order": {"agree": 0, "disagree": 1, "too_close_to_tell": 5}}, "r²SCAN+rVV10 against rev-vdW-DF2": {"on_each_member's_sign": {"agree": 0, "disagree": 0, "too_close_to_tell": 4}, "on_each_pair's_order": {"agree": 0, "disagree": 0, "too_close_to_tell": 6}, "mean_difference": 12.5, "mean_absolute_difference_as_percent_of_the_mean_size": null, "mean_absolute_difference_in_changes_between_members_as_percent_of_their_mean_size": null}, "optB88-vdW against rev-vdW-DF2": {"on_each_member's_sign": {"agree": 0, "disagree": 0, "too_close_to_tell": 4}, "on_each_pair's_order": {"agree": 0, "disagree": 0, "too_close_to_tell": 6}, "mean_difference": 0.0, "mean_absolute_difference_as_percent_of_the_mean_size": null, "mean_absolute_difference_in_changes_between_members_as_percent_of_their_mean_size": null}, "RPBE against rev-vdW-DF2": {"on_each_member's_sign": {"agree": 0, "disagree": 0, "too_close_to_tell": 4}, "on_each_pair's_order": {"agree": 0, "disagree": 0, "too_close_to_tell": 6}, "mean_difference": 12.5, "mean_absolute_difference_as_percent_of_the_mean_size": null, "mean_absolute_difference_in_changes_between_members_as_percent_of_their_mean_size": null}}}]}